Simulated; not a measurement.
{"property": "how strain changes a point defect's energies", "host": "zinc-blende GaP", "formula": "GaP", "defect": "an interstitial Ga", "symbol": "Ga_i", "method": "Plane-wave PAW DFT, in a supercell of 256 sites with one k-point away from Γ, Gaussian smearing of 0.01 eV and no symmetry, at 0 K and without vibrations, dispersion or spin–orbit coupling. Each charge starts from its own lowest site, structure and spin, which a search of many sites, rebonded shapes and random moves had found in r²SCAN and HSE06, without strain. Other low shapes or spins were tried again here, and any that came lower was taken. HSE06 relaxed the atoms to 0.005 eV/Å without strain, and to 0.01 at each strain of the series. DD-r²SCAN and r²SCAN each moved the atoms again, without strain. Each method has its own lattice and elastic constants, and its cutoff's middle is 390 eV in HSE06, 450 eV in DD-r²SCAN and 450 eV in r²SCAN. DD-r²SCAN is a dielectric-dependent global hybrid on r²SCAN, whose 10.7% of exact exchange is the inverse of r²SCAN's optical permittivity. G₀W₀ gives only the slope of the host's gap, on r²SCAN's orbitals and lattice and among 6×6×6 k-points. Each relaxed cell was searched for lower electronic states, with an open shell's net spin held. A strained one starts from the unstrained structure and magnetic order, so another form may come lower under strain. Dipoles come from the stress less the perfect supercell's, averaged over the defect's own symmetry. Charged formation energies have Kumagai and Oba's correction, with r²SCAN's static permittivity and its slope in the strain. Their dipoles take the band edge's own slope, in place of the program's estimated offset.", "known_error": "Against measurements, and as a share of their mean size, HSE06 missed the volumes of 12 dopants in Si, Ge, GaAs and diamond by 20% on average, the pressure shifts of 16 levels in Si, Ge, GaAs and InP by 19%, and the traceless dipoles of 6 defects in Si and diamond by 26%, with every clear sign right. Most of those levels' shifts are largely the band's own. No other host was checked, and so no oxide or nitride.", "definitions": "Strain and stress are positive in tension. The conventional cell's a lies along x and its b in the plane of x and y, and tensors are listed as xx, yy, zz, yz, xz and xy. The elastic dipole is minus the formation energy's slope in the strain, with the atoms' chemical potentials fixed. The relaxation volume is that energy's slope in the pressure, where 1 Å³ is 6.24 meV/GPa. It's the crystal's change of volume at a fixed number of sites. An atom's listed neighbours are only its nearest, and may leave out bonds that are over about a tenth longer. A charged defect's values depend on where its electrons go, and have the Fermi level tied to the valence band's top unless they name the conduction band. Where a strain splits either edge, dipoles and slopes take its mean, while the series takes the highest valence state and the lowest conduction one. Under biaxial strain the crystal is a film on the named plane with a free face, and under uniaxial stress a bar along the named direction with free sides, both by linear elasticity.", "notes": ["By the search it can also take the charge -1, at which it wasn't strained."], "host_crystal": {"space_group": "F-43m", "a_b_c_Å": {"HSE06": [5.465, 5.465, 5.465], "DD-r²SCAN": [5.444, 5.444, 5.444], "r²SCAN": [5.452, 5.452, 5.452]}, "volume_per_atom_Å3": {"HSE06": 20.4, "DD-r²SCAN": 20.17, "r²SCAN": 20.26}, "bulk_modulus_GPa": {"HSE06": 88, "DD-r²SCAN": 91, "r²SCAN": 88}, "elastic_constants_in_HSE06_GPa": {"C11": 142, "C12": 61, "C44": 72}, "band_gap_eV": {"HSE06": 2.27, "DD-r²SCAN": 2.35, "r²SCAN": 1.85}, "gap_under_pressure_meV_per_GPa": {"HSE06": -20.1, "DD-r²SCAN": -17.8, "r²SCAN": -19.1, "G₀W₀": -13.3}, "dipole_to_add_per_unit_charge_for_the_conduction_band_in_HSE06_eV": [-1.8, -1.8, -1.8, 0.0, 0.0, 0.0]}, "states": [{"charge": 3, "net_spin_μB": 0, "structure_in_HSE06": {"point_group_within_0.04_Å": "-43m", "in_words": "One Ga lies between the sites, with 4 P at 2.38 Å.", "nearest_atoms_Å": ["Ga 0.00 0.00 0.00", "P 1.37 1.37 1.38", "P 1.37 -1.37 -1.38", "P -1.38 1.37 -1.37", "P -1.38 -1.38 1.37"]}, "Bader_charges_and_volumes_in_HSE06": "Ga +1.00 e and 12.2 Å³; the perfect host's Ga +0.97 e and 14.6 Å³; the perfect host's P -0.97 e and 26.2 Å³", "elastic_dipole_eV": {"HSE06": [13.5, 13.5, 13.5, 0.0, 0.0, 0.0], "DD-r²SCAN": [13.5, 13.5, 13.5, 0.0, 0.0, 0.0], "r²SCAN": [13.5, 13.5, 13.5, 0.0, 0.0, 0.0]}, "relaxation_volume_Å3": {"HSE06": 24.6, "DD-r²SCAN": 23.8, "r²SCAN": 24.7}, "relaxation_volume_with_the_Fermi_level_at_the_conduction_band_Å3": {"HSE06": 15.0, "DD-r²SCAN": 15.3, "r²SCAN": 15.5}, "slopes_of_the_formation_energy": {"meV_per_%_of_biaxial_strain": {"(0 0 1)": {"HSE06": -154, "DD-r²SCAN": -154, "r²SCAN": -155}}, "meV_per_%_of_strain_under_uniaxial_stress": {"[1 1 0]": {"HSE06": -75, "DD-r²SCAN": -76, "r²SCAN": -76}}}}, {"charge": 2, "net_spin_μB": 1, "structure_in_HSE06": {"point_group_within_0.04_Å": "-43m", "in_words": "One Ga lies between the sites, with 4 P at 2.42 Å and 6 Ga at 2.88 Å. The largest moments, in μB, are 0.19 on Ga.", "nearest_atoms_Å": ["Ga 0.00 0.00 0.00", "P 1.40 1.40 1.39", "P 1.40 -1.40 -1.40", "P -1.39 1.40 -1.40", "P -1.39 -1.40 1.40", "Ga 0.00 0.00 2.88", "Ga 0.00 0.00 -2.88", "Ga 0.00 -2.88 0.00", "Ga 2.88 0.00 0.00", "Ga -2.88 0.00 0.00", "Ga 0.00 2.88 0.00"]}, "Bader_charges_and_volumes_in_HSE06": "Ga +0.78 e and 13.2 Å³", "elastic_dipole_eV": {"HSE06": [12.3, 12.3, 12.3, 0.0, 0.0, 0.0], "DD-r²SCAN": [12.3, 12.3, 12.3, 0.0, 0.0, 0.0], "r²SCAN": [12.3, 12.3, 12.3, 0.0, 0.0, 0.0]}, "relaxation_volume_Å3": {"HSE06": 22.5, "DD-r²SCAN": 21.8, "r²SCAN": 22.4}, "relaxation_volume_with_the_Fermi_level_at_the_conduction_band_Å3": {"HSE06": 16.0, "DD-r²SCAN": 16.1, "r²SCAN": 16.3}, "slopes_of_the_formation_energy": {"meV_per_%_of_biaxial_strain": {"(0 0 1)": {"HSE06": -141, "DD-r²SCAN": -141, "r²SCAN": -141}}, "meV_per_%_of_strain_under_uniaxial_stress": {"[1 1 0]": {"HSE06": -69, "DD-r²SCAN": -69, "r²SCAN": -69}}}}, {"charge": 1, "net_spin_μB": 0, "structure_in_HSE06": {"point_group_within_0.04_Å": "-43m", "in_words": "One Ga lies between the sites, with 4 Ga at 2.58 Å and 6 P at 2.76 to 2.77 Å.", "nearest_atoms_Å": ["Ga 0.00 0.00 0.00", "Ga -1.49 -1.49 -1.49", "Ga 1.49 1.49 -1.49", "Ga 1.49 -1.49 1.49", "Ga -1.49 1.49 1.49", "P 0.00 0.00 2.76", "P 0.00 0.00 -2.77", "P 0.00 -2.76 0.00", "P 2.77 0.00 0.00", "P -2.77 0.00 0.00", "P 0.00 2.77 0.00"]}, "Bader_charges_and_volumes_in_HSE06": "Ga +0.44 e and 14.4 Å³", "elastic_dipole_eV": {"HSE06": [10.5, 10.5, 10.5, 0.0, 0.0, 0.0], "DD-r²SCAN": [10.7, 10.7, 10.7, 0.0, 0.0, 0.0], "r²SCAN": [10.5, 10.5, 10.5, 0.0, 0.0, 0.0]}, "relaxation_volume_Å3": {"HSE06": 19.2, "DD-r²SCAN": 18.8, "r²SCAN": 19.2}, "relaxation_volume_with_the_Fermi_level_at_the_conduction_band_Å3": {"HSE06": 16.0, "DD-r²SCAN": 16.0, "r²SCAN": 16.1}, "slopes_of_the_formation_energy": {"meV_per_%_of_biaxial_strain": {"(0 0 1)": {"HSE06": -120, "DD-r²SCAN": -122, "r²SCAN": -121}}, "meV_per_%_of_strain_under_uniaxial_stress": {"[1 1 0]": {"HSE06": -59, "DD-r²SCAN": -60, "r²SCAN": -59}}}}], "levels": [{"transition": "(+3/+2)", "notes": ["In r²SCAN it lies outside the gap."], "above_the_valence_band_eV": {"HSE06": 0.24, "DD-r²SCAN": 0.24, "r²SCAN": -0.07}, "growth_of_its_distance_from_the_valence_band_meV_per_GPa": {"HSE06": -14, "DD-r²SCAN": -13, "r²SCAN": -14}, "growth_of_its_distance_from_the_conduction_band_meV_per_GPa": {"HSE06": -7, "DD-r²SCAN": -5, "r²SCAN": -5}}, {"transition": "(+2/+1)", "above_the_valence_band_eV": {"HSE06": 0.55, "DD-r²SCAN": 0.59, "r²SCAN": 0.31}, "growth_of_its_distance_from_the_valence_band_meV_per_GPa": {"HSE06": -20, "DD-r²SCAN": -18, "r²SCAN": -20}, "growth_of_its_distance_from_the_conduction_band_meV_per_GPa": {"HSE06": 0, "DD-r²SCAN": 1, "r²SCAN": 1}}], "agreement_of_the_methods": "Each of the defect's volumes and slopes has 3 methods. Of the 15 that aren't close to zero, they agree on every sign, and their range is a median 2% of the largest size. They agree on the order of the charges' volumes.", "series_in_HSE06": {"hydrostatic_pressure": {"volume_change_%": [-1.5, 0.0, 1.5], "pressure_GPa": [1.36, 0.0, -1.27], "band_gap_eV": [2.246, 2.271, 2.295], "charge_+3": {"change_in_formation_energy_meV": [204, 0, -199], "the_same_at_the_conduction_band_meV": [129, 0, -127], "mean_distance_from_Ga_to_its_4_nearest_P_Å": [2.374, 2.381, 2.387]}, "charge_+2": {"change_in_formation_energy_meV": [186, 0, -180], "the_same_at_the_conduction_band_meV": [136, 0, -132], "mean_distance_from_Ga_to_its_4_nearest_P_Å": [2.408, 2.416, 2.423]}, "charge_+1": {"change_in_formation_energy_meV": [160, 0, -155], "the_same_at_the_conduction_band_meV": [135, 0, -131], "mean_distance_from_Ga_to_its_4_nearest_Ga_Å": [2.574, 2.583, 2.592]}, "(+3/+2)_above_the_valence_band_eV": [0.226, 0.243, 0.262], "(+2/+1)_above_the_valence_band_eV": [0.521, 0.548, 0.574]}, "biaxial_strain_on_(0 0 1)": {"strain_%": [-2.0, -1.0, 0.0, 1.0, 2.0], "stress_GPa": [-3.21, -1.55, 0.0, 1.46, 2.82], "volume_change_per_unit_strain": 1.14, "band_gap_eV": [2.046, 2.16, 2.271, 2.114, 1.959], "rise_of_the_valence_top_beyond_its_mean_slope_meV": [81, 38, 0, 71, 139], "what_spin–orbit_coupling_would_add_to_that_rise_meV": [0, 0, 0, -18, -24], "charge_+3": {"change_in_formation_energy_meV": [548, 268, 0, 57, 101], "the_same_at_the_conduction_band_meV": [-127, -64, 0, -414, -835], "mean_distance_from_Ga_to_its_4_nearest_P_Å": [2.371, 2.376, 2.381, 2.385, 2.39]}, "charge_+2": {"change_in_formation_energy_meV": [440, 216, 0, 1, -7], "the_same_at_the_conduction_band_meV": [-10, -6, 0, -313, -631], "mean_distance_from_Ga_to_its_4_nearest_P_Å": [2.404, 2.41, 2.416, 2.421, 2.427]}, "charge_+1": {"change_in_formation_energy_meV": [323, 159, 0, -48, -98], "the_same_at_the_conduction_band_meV": [98, 48, 0, -205, -410], "mean_distance_from_Ga_to_its_4_nearest_Ga_Å": [2.57, 2.577, 2.583, 2.59, 2.599]}, "(+3/+2)_above_the_valence_band_eV": [0.135, 0.191, 0.243, 0.187, 0.135], "(+2/+1)_above_the_valence_band_eV": [0.431, 0.491, 0.548, 0.499, 0.457]}, "uniaxial_stress_along_[1 1 0]": {"strain_%": [-1.0, 0.0, 1.0], "stress_GPa": [-1.5, 0.0, 1.44], "volume_change_per_unit_strain": 0.56, "band_gap_eV": [2.175, 2.271, 2.183], "rise_of_the_valence_top_beyond_its_mean_slope_meV": [60, 0, 34], "what_spin–orbit_coupling_would_add_to_that_rise_meV": [-17, 0, -6], "charge_+3": {"change_in_formation_energy_meV": [255, 0, 26], "the_same_at_the_conduction_band_meV": [-33, 0, -238], "mean_distance_from_Ga_to_its_4_nearest_P_Å": [2.378, 2.381, 2.383]}, "charge_+2": {"change_in_formation_energy_meV": [187, 0, -2], "the_same_at_the_conduction_band_meV": [-5, 0, -178], "mean_distance_from_Ga_to_its_4_nearest_P_Å": [2.413, 2.416, 2.419]}, "charge_+1": {"change_in_formation_energy_meV": [117, 0, -26], "the_same_at_the_conduction_band_meV": [21, 0, -114], "mean_distance_from_Ga_to_its_4_nearest_Ga_Å": [2.58, 2.583, 2.587]}, "(+3/+2)_above_the_valence_band_eV": [0.176, 0.243, 0.216], "(+2/+1)_above_the_valence_band_eV": [0.478, 0.548, 0.523]}}, "run_times": ["HSE06 relaxation and search for lower states of the perfect supercell, in the DFT code (256 atoms): 56 s on one H200.", "HSE06 relaxation and search for lower states, in the DFT code, 3 runs (257 atoms): 58 to 66 s each on one H100.", "HSE06 relaxations and searches for lower states under strain of the perfect supercell, in the DFT code, 2 runs (256 atoms): 99 to 100 s each on one H200.", "HSE06 relaxations and searches for lower states under strain of the perfect supercell, in the DFT code (256 atoms): 179 s on one H100.", "HSE06 relaxations and searches for lower states under strain, in the DFT code, 3 runs (257 atoms): 386 to 412 s each on one H100.", "r²SCAN relaxation and search for lower states of the perfect supercell, in the DFT code (256 atoms): 176 s on 32 vCPUs (AMD EPYC).", "r²SCAN relaxation, in the DFT code, 2 runs (257 atoms): 124 to 515 s each on 16 vCPUs (AMD EPYC, Intel Xeon).", "DD-r²SCAN relaxation and search for lower states of the perfect supercell, in the DFT code (256 atoms): 72 s on one H100.", "DD-r²SCAN relaxation and search for lower states, in the DFT code, 3 runs (257 atoms): 76 to 85 s each on one H100.", "r²SCAN relaxation and search for lower states, in the DFT code, 3 runs (257 atoms): 158 to 269 s each on 32 vCPUs (AMD EPYC)."]}